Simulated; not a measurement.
{"material": "amorphous Si₆₆Mg₃₄ oxide", "family": "silicate, aluminate and oxynitride glasses", "design": {"Al": 0, "Mg": 34, "Sr": 0, "La": 0, "Y": 0, "Sc": 0, "Ta": 0, "Ti": 0, "nitrogen": 0}, "nominal_atomic_percent": {"Si": 24.81, "Mg": 12.78, "O": 62.41}, "method": "One small cell of this glass, which a learned potential quenched from the melt. r²SCAN in the DFT code relaxed the atoms without spin, in a cell whose volume the potential had set, and HSE06 was run on the result. A gap lies between a cell's highest filled and lowest empty levels at Γ, so tail and defect states count. The formation energy is from the elements' crystals and O₂ and N₂ molecules, with no correction. The quench is many orders of magnitude faster than any real melt's, and the glass has no hydrogen or pores, so a deposited film may be denser or lighter. This composition may crystallise or unmix when it is really melted.", "check_against_measurements": "None of these values has been checked against measurements.", "atoms_in_the_cell": {"Mg": 10, "O": 50, "Si": 20}, "shows_crystalline_order": false, "formation_energy_ev_per_atom": -2.929, "r2scan_gap_ev": 4.39, "hse06_gap_ev": 5.489, "relaxation": {"converged": true, "steps": 7, "energy_change_ev": -0.115, "largest_force_left_ev_per_angstrom": 0.044}, "structure_from_the_learned_potential": {"cubic_cell_side_angstrom": 10.307, "positions_angstrom": {"Mg": [[7.955, 7.797, 6.721], [6.806, 2.704, 9.218], [3.992, 2.239, 7.11], [3.079, 4.816, 5.296], [5.806, 10.053, 5.777], [9.794, 5.076, 0.633], [9.833, 5.452, 5.868], [6.435, 4.326, 5.852], [6.287, 9.704, 10.086], [5.255, 9.731, 2.396]], "O": [[2.979, 2.328, 0.362], [7.346, 0.777, 9.173], [8.26, 4.462, 4.93], [8.92, 8.927, 3.193], [1.029, 5.113, 1.844], [0.727, 1.984, 5.881], [9.241, 7.306, 5.277], [4.571, 3.039, 2.993], [2.055, 10.291, 4.652], [1.802, 4.429, 9.505], [8.496, 4.101, 9.688], [1.751, 8.931, 6.822], [6.87, 4.161, 2.739], [9.284, 3.663, 2.49], [3.961, 0.225, 6.494], [3.306, 8.334, 8.804], [7.488, 10.072, 6.655], [6.242, 8.053, 5.617], [1.857, 6.401, 7.711], [9.818, 3.71, 7.382], [0.655, 7.327, 3.272], [9.008, 1.084, 2.149], [1.422, 2.132, 8.478], [7.016, 9.664, 1.611], [9.456, 9.383, 0.603], [4.853, 2.004, 8.812], [5.636, 2.904, 0.668], [9.278, 6.786, 10.267], [5.134, 7.553, 3.22], [4.937, 5.716, 5.247], [8.581, 6.199, 2.964], [3.028, 6.134, 3.207], [3.676, 8.187, 5.24], [7.089, 3.782, 7.599], [0.773, 8.387, 9.181], [5.371, 2.685, 5.586], [9.537, 1.023, 7.79], [5.097, 0.574, 3.978], [3.02, 2.385, 4.817], [5.803, 7.956, 9.477], [0.929, 1.933, 3.216], [4.915, 5.295, 1.609], [3.178, 4.166, 7.191], [4.016, 5.866, 9.147], [8.658, 8.841, 8.487], [0.414, 2.588, 0.652], [8.591, 5.954, 7.432], [4.748, 0.364, 0.692], [1.196, 5.149, 4.67], [3.859, 7.542, 0.948]], "Si": [[1.612, 1.54, 4.608], [5.03, 7.304, 4.903], [2.897, 9.502, 5.825], [4.21, 6.606, 2.212], [10.083, 2.283, 2.131], [8.582, 9.833, 1.889], [1.65, 2.858, 9.94], [4.333, 7.406, 9.655], [1.388, 5.866, 3.183], [9.397, 7.475, 3.697], [2.751, 5.177, 8.38], [4.598, 2.084, 4.304], [4.477, 1.803, 0.047], [9.586, 8.23, 9.765], [5.506, 3.861, 1.989], [0.201, 2.218, 7.383], [8.469, 4.495, 8.116], [8.238, 0.097, 8.015], [8.274, 4.627, 3.343], [1.891, 8.003, 8.124]]}}, "structure_relaxed_by_dft": {"cubic_cell_side_angstrom": 10.307, "positions_angstrom": {"Mg": [[7.963, 7.839, 6.68], [6.825, 2.719, 9.228], [3.983, 2.202, 7.097], [3.028, 4.84, 5.298], [5.776, 9.994, 5.791], [9.683, 5.227, 0.705], [9.789, 5.45, 5.868], [6.409, 4.316, 5.883], [6.304, 9.703, 10.074], [5.284, 9.736, 2.384]], "O": [[2.972, 2.296, 0.367], [7.333, 0.784, 9.156], [8.165, 4.516, 4.928], [8.912, 8.914, 3.16], [0.977, 5.168, 1.807], [0.805, 2.019, 5.922], [9.226, 7.295, 5.244], [4.673, 3.013, 3.029], [2.028, 10.275, 4.681], [1.854, 4.416, 9.522], [8.548, 4.142, 9.699], [1.723, 8.901, 6.84], [6.928, 4.209, 2.613], [9.334, 3.635, 2.611], [3.939, 0.19, 6.506], [3.342, 8.309, 8.778], [7.465, 10.018, 6.656], [6.22, 8.021, 5.581], [1.89, 6.371, 7.715], [9.821, 3.772, 7.356], [0.69, 7.354, 3.271], [9.026, 1.09, 2.185], [1.36, 2.13, 8.526], [7.039, 9.698, 1.59], [9.491, 9.463, 0.58], [4.85, 1.991, 8.798], [5.628, 2.895, 0.648], [9.15, 6.887, 10.305], [5.093, 7.538, 3.198], [4.889, 5.697, 5.242], [8.701, 6.161, 2.91], [3.006, 6.086, 3.204], [3.648, 8.165, 5.25], [7.102, 3.826, 7.636], [0.795, 8.31, 9.219], [5.395, 2.634, 5.62], [9.454, 1.112, 7.708], [5.101, 0.535, 3.996], [3.06, 2.362, 4.805], [5.822, 7.952, 9.496], [0.964, 1.924, 3.242], [4.859, 5.253, 1.601], [3.177, 4.13, 7.178], [4.069, 5.844, 9.106], [8.692, 8.887, 8.48], [0.421, 2.583, 0.696], [8.603, 5.997, 7.447], [4.755, 0.351, 0.679], [1.153, 5.138, 4.64], [3.84, 7.496, 0.919]], "Si": [[1.642, 1.536, 4.636], [4.993, 7.282, 4.886], [2.866, 9.473, 5.846], [4.171, 6.579, 2.196], [10.105, 2.284, 2.175], [8.607, 9.848, 1.873], [1.638, 2.864, 9.97], [4.365, 7.382, 9.637], [1.359, 5.865, 3.159], [9.432, 7.482, 3.673], [2.783, 5.147, 8.38], [4.639, 2.051, 4.325], [4.468, 1.785, 0.03], [9.584, 8.28, 9.771], [5.532, 3.851, 1.965], [0.183, 2.274, 7.392], [8.475, 4.552, 8.139], [8.225, 0.114, 7.994], [8.289, 4.638, 3.347], [1.905, 7.969, 8.145]]}}, "run_times": ["a learned potential's quench at 7 K/ps in LAMMPS, 4 melts to a run, 4 runs (399 atoms): 4,050 to 5,088 s each on 4 vCPUs (AMD EPYC).", "a learned potential's quench of 6 small cells in LAMMPS (80 atoms): 322 s on 4 vCPUs (AMD EPYC).", "r²SCAN relaxation, 6 runs (80 to 82 atoms): 25 to 55 s each on 16 vCPUs (AMD EPYC, Intel Xeon).", "r²SCAN single point, 6 runs (80 to 82 atoms): 6 to 15 s each on 16 vCPUs (AMD EPYC, Intel Xeon).", "HSE06 single point, 6 runs (80 to 82 atoms): 13 to 23 s each on 16 vCPUs (AMD EPYC, Intel Xeon)."]}